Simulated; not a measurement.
{"material": "amorphous Si₅₂Al₄₀Y₈ oxynitride with 7% N", "family": "silicate, aluminate and oxynitride glasses", "design": {"Al": 40, "Mg": 0, "Sr": 0, "La": 0, "Y": 8, "Sc": 0, "Ta": 0, "Ti": 0, "nitrogen": 7}, "nominal_atomic_percent": {"Si": 19.26, "Al": 14.81, "Y": 2.96, "O": 58.56, "N": 4.41}, "method": "One small cell of this glass, which a learned potential quenched from the melt. r²SCAN in the DFT code relaxed the atoms without spin, in a cell whose volume the potential had set, and HSE06 was run on the result. A gap lies between a cell's highest filled and lowest empty levels at Γ, so tail and defect states count. The formation energy is from the elements' crystals and O₂ and N₂ molecules, with no correction. The quench is many orders of magnitude faster than any real melt's, and the glass has no hydrogen or pores, so a deposited film may be denser or lighter. This composition may crystallise, unmix or lose nitrogen when it is really melted.", "check_against_measurements": "None of these values has been checked against measurements.", "atoms_in_the_cell": {"Al": 12, "N": 4, "O": 47, "Si": 16, "Y": 2}, "shows_crystalline_order": false, "formation_energy_ev_per_atom": -2.866, "r2scan_gap_ev": 3.632, "hse06_gap_ev": 4.538, "relaxation": {"converged": true, "steps": 12, "energy_change_ev": -0.088, "largest_force_left_ev_per_angstrom": 0.022}, "structure_from_the_learned_potential": {"cubic_cell_side_angstrom": 10.228, "positions_angstrom": {"Al": [[4.701, 1.506, 1.41], [5.773, 3.126, 7.293], [4.575, 7.388, 5.158], [9.659, 4.819, 4.187], [8.914, 5.097, 9.825], [2.719, 3.886, 1.492], [8.577, 9.676, 1.999], [1.163, 1.013, 5.165], [7.798, 2.055, 0.613], [1.644, 2.268, 0.013], [2.663, 6.497, 6.886], [2.476, 4.895, 4.173]], "N": [[5.802, 7.86, 0.108], [9.713, 6.307, 3.239], [8.861, 6.218, 8.003], [4.62, 1.161, 3.283]], "O": [[0.974, 4.575, 5.103], [6.179, 2.773, 1.197], [1.544, 2.276, 6.283], [7.331, 10.226, 6.083], [2.637, 9.706, 2.399], [0.81, 2.878, 1.419], [0.831, 1.104, 9.296], [6.461, 9.321, 8.416], [4.507, 8.645, 3.97], [7.38, 5.931, 10.096], [1.627, 7.4, 1.803], [3.284, 3.412, 3.856], [2.281, 4.015, 9.838], [10.1, 8.845, 8.405], [8.554, 3.388, 10.036], [8.419, 9.409, 3.869], [6.932, 4.501, 7.403], [3.609, 8.075, 6.547], [2.18, 9.96, 7.605], [10.221, 5.71, 0.556], [8.85, 1.38, 1.934], [9.321, 3.34, 3.444], [5.108, 2.696, 5.739], [8.442, 5.271, 5.372], [7.468, 0.099, 0.527], [1.052, 7.076, 6.918], [6.556, 1.714, 7.957], [4.434, 3.49, 8.347], [4.764, 0.144, 6.765], [2.096, 4.612, 7.343], [3.783, 6.027, 8.272], [0.021, 9.435, 1.614], [7.749, 7.981, 1.922], [3.315, 6.072, 5.178], [1.945, 9.123, 10.096], [1.822, 5.08, 2.521], [5.822, 3.658, 3.514], [0.835, 1.365, 3.532], [6.524, 5.735, 2.201], [6.136, 7.034, 5.791], [8.93, 8.126, 6.099], [10.022, 0.239, 5.832], [3.156, 2.184, 0.975], [4.979, 0.288, 0.228], [9.683, 3.806, 7.104], [2.748, 10.224, 5.079], [4.318, 4.606, 1.465]], "Si": [[10.105, 2.235, 2.604], [0.571, 6.18, 1.993], [1.14, 9.802, 8.862], [3.693, 9.994, 3.594], [3.346, 9.688, 6.575], [6.832, 6.943, 1.039], [4.711, 2.649, 4.197], [9.833, 7.539, 7.413], [8.458, 4.924, 6.954], [6.308, 0.293, 7.29], [6.144, 9.488, 10.083], [1.529, 8.954, 1.446], [5.762, 4.247, 2.027], [3.238, 4.49, 8.588], [0.965, 3.718, 6.526], [8.717, 9.664, 5.462]], "Y": [[6.227, 6.771, 8.226], [7.821, 7.139, 4.107]]}}, "structure_relaxed_by_dft": {"cubic_cell_side_angstrom": 10.228, "positions_angstrom": {"Al": [[4.731, 1.499, 1.382], [5.729, 3.146, 7.257], [4.572, 7.389, 5.175], [9.673, 4.844, 4.173], [8.907, 5.069, 9.847], [2.738, 3.8, 1.637], [8.607, 9.667, 2.013], [1.15, 1.009, 5.21], [7.821, 2.042, 0.653], [1.664, 2.267, 0.008], [2.643, 6.487, 6.896], [2.463, 4.904, 4.172]], "N": [[5.862, 7.872, 0.089], [9.757, 6.35, 3.25], [8.842, 6.226, 8.009], [4.611, 1.16, 3.267]], "O": [[0.978, 4.543, 5.099], [6.198, 2.767, 1.206], [1.553, 2.276, 6.313], [7.309, 10.22, 6.05], [2.634, 9.708, 2.398], [0.859, 2.848, 1.454], [0.825, 1.123, 9.278], [6.492, 9.357, 8.409], [4.487, 8.636, 3.974], [7.369, 5.888, 10.115], [1.67, 7.385, 1.75], [3.261, 3.424, 3.715], [2.26, 3.992, 9.836], [10.111, 8.837, 8.428], [8.575, 3.363, 10.062], [8.44, 9.396, 3.876], [6.933, 4.492, 7.375], [3.594, 8.064, 6.552], [2.17, 9.956, 7.6], [10.195, 5.714, 0.57], [8.87, 1.368, 1.969], [9.32, 3.386, 3.397], [4.972, 2.73, 5.727], [8.446, 5.282, 5.357], [7.484, 0.098, 0.541], [1.031, 7.066, 6.899], [6.532, 1.734, 7.883], [4.433, 3.522, 8.357], [4.755, 0.126, 6.759], [2.087, 4.609, 7.344], [3.741, 6.036, 8.299], [0.038, 9.415, 1.602], [7.771, 7.958, 1.931], [3.323, 6.051, 5.189], [1.969, 9.165, 10.093], [1.801, 5.078, 2.528], [5.809, 3.67, 3.523], [0.828, 1.395, 3.59], [6.512, 5.738, 2.201], [6.124, 7.049, 5.824], [8.926, 8.138, 6.109], [9.993, 0.259, 5.865], [3.176, 2.151, 0.967], [4.99, 0.288, 0.194], [9.676, 3.815, 7.1], [2.736, 10.219, 5.083], [4.316, 4.58, 1.441]], "Si": [[10.113, 2.242, 2.625], [0.593, 6.191, 1.977], [1.137, 9.818, 8.866], [3.684, 9.988, 3.591], [3.336, 9.668, 6.577], [6.858, 6.934, 1.038], [4.684, 2.655, 4.161], [9.822, 7.548, 7.419], [8.45, 4.936, 6.939], [6.301, 0.295, 7.263], [6.172, 9.501, 10.072], [1.547, 8.947, 1.431], [5.759, 4.248, 2.018], [3.218, 4.493, 8.608], [0.961, 3.715, 6.533], [8.711, 9.67, 5.463]], "Y": [[6.256, 6.8, 8.237], [7.856, 7.147, 4.094]]}}, "run_times": ["a learned potential's quench at 7 K/ps in LAMMPS, 4 melts to a run, 4 runs (400 to 402 atoms): 3,884 to 4,597 s each on 4 vCPUs (AMD EPYC).", "a learned potential's quench of 6 small cells in LAMMPS (81 atoms): 253 s on 4 vCPUs (AMD EPYC).", "r²SCAN relaxation, 6 runs (81 atoms): 35 to 66 s each on 16 vCPUs (AMD EPYC).", "r²SCAN single point, 6 runs (81 atoms): 6 to 10 s each on 16 vCPUs (AMD EPYC).", "HSE06 single point, 6 runs (81 atoms): 12 to 23 s each on 16 vCPUs (AMD EPYC)."]}